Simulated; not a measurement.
{"series": "Wet etching by OH⁻, with 3 further water molecules: Si–SiH₃, with OH or SiH₃ on the centre", "what_changes": "the number of SiH₃ groups on the centre", "about": "These values are gathered from the members' own records, and the series may have further members that aren't given here. A pair of members is compared in the methods that have both. The methods disagree on it if two put it in opposite orders, each by more than any stated margin, and it's otherwise too close to tell if one is within that margin. Signs are counted likewise. A percentage is null where the mean size is within the margin. Agreement between methods doesn't show that they're right.", "quantities": [{"quantity": "the free-energy barrier at 25 °C, in kJ/mol, as the largest rise from the separate reactants, their complex or an intermediate", "methods_and_checks": ["Each cluster is a free molecule, whose name gives the bond that breaks after a dash, or as atoms 1 and 2 of its SMILES, and one step's rate isn't a film's etch rate. The functionals' values are def2-TZVPD single points by PySCF 2.15.1, in SMD water unless another continuum is named, on B3LYP-D4's structures, which a learned potential proposed, and with B3LYP-D4's vibrations. Any CCSD(T) is Psi4 1.11's DLPNO, with MP2's correction to the basis limit and ωB97M-V's solvation. The separate reactants are the cluster alone, and the etchant with its waters, each at 1 mol/L but for water, which is pure. Every method's barrier is along the path whose top is the lowest found by ωB97M-V, though it may start from a minimum beside that path, and every method's highest free energy is on that same path, which needn't be the lowest by the other methods. These calculations missed their check against measurements. ωB97M-V's barriers are 13 kJ/mol (17%) off on average for molecules in water, and order 49 of 53 clearly different pairs rightly, but its differences are about as far off as the measured ones are large. Against films' etch rates it's 27 kJ/mol (30%) off for Si, Ge and their compounds, and 44 (54%) too low for metals' oxides. It orders only 24 of 35 clear pairs of films rightly, and wrongly makes nitride faster than silica in dilute HF, and Ge slower than Si in H₂O₂.", "Water's own path also runs in such a bath, so a barrier above water's doesn't mean that this etchant slows the step."], "members": [{"member": "Si(OH)₃–SiH₃", "note": "Associative.", "ωB97M-V": 45.4, "PBE0-D3(BJ)": 53.9, "r²SCAN-D4": 49.3, "LC-ωPBE-D3(BJ)": 49.2, "CCSD(T)": 51.3, "ωB97M-V in C-PCM": 47.2}, {"member": "Si(SiH₃)(OH)₂–SiH₃", "note": "Associative.", "ωB97M-V": 44.3, "PBE0-D3(BJ)": 53.4, "r²SCAN-D4": 50.4, "LC-ωPBE-D3(BJ)": 45.9, "CCSD(T)": 51.3, "ωB97M-V in C-PCM": 44.7}, {"member": "Si(SiH₃)₂(OH)–SiH₃", "note": "Associative.", "ωB97M-V": 49.0, "PBE0-D3(BJ)": 56.6, "r²SCAN-D4": 54.0, "LC-ωPBE-D3(BJ)": 59.7, "CCSD(T)": 61.8, "ωB97M-V in C-PCM": 52.5}, {"member": "Si(SiH₃)₃–SiH₃", "note": "Associative.", "ωB97M-V": 57.7, "PBE0-D3(BJ)": 63.3, "r²SCAN-D4": 54.1, "LC-ωPBE-D3(BJ)": 77.0, "ωB97M-V in C-PCM": 51.6}], "agreement": {"margin": 4.0, "all methods": {"on_each_member's_sign": {"agree": 4, "disagree": 0}, "on_each_pair's_order": {"agree": 1, "disagree": 0, "too_close_to_tell": 5}}, "PBE0-D3(BJ) against ωB97M-V": {"on_each_member's_sign": {"agree": 4, "disagree": 0}, "on_each_pair's_order": {"agree": 3, "disagree": 0, "too_close_to_tell": 3}, "mean_difference": 7.7, "mean_absolute_difference_as_percent_of_the_mean_size": 15.7, "mean_absolute_difference_in_changes_between_members_as_percent_of_their_mean_size": 26.0}, "r²SCAN-D4 against ωB97M-V": {"on_each_member's_sign": {"agree": 4, "disagree": 0}, "on_each_pair's_order": {"agree": 1, "disagree": 0, "too_close_to_tell": 5}, "mean_difference": 2.85, "mean_absolute_difference_as_percent_of_the_mean_size": 9.5, "mean_absolute_difference_in_changes_between_members_as_percent_of_their_mean_size": 68.9}, "LC-ωPBE-D3(BJ) against ωB97M-V": {"on_each_member's_sign": {"agree": 4, "disagree": 0}, "on_each_pair's_order": {"agree": 4, "disagree": 0, "too_close_to_tell": 2}, "mean_difference": 8.85, "mean_absolute_difference_as_percent_of_the_mean_size": 18.0, "mean_absolute_difference_in_changes_between_members_as_percent_of_their_mean_size": 137.0}, "ωB97M-V in C-PCM against ωB97M-V": {"on_each_member's_sign": {"agree": 4, "disagree": 0}, "on_each_pair's_order": {"agree": 3, "disagree": 0, "too_close_to_tell": 3}, "mean_difference": -0.1, "mean_absolute_difference_as_percent_of_the_mean_size": 6.0, "mean_absolute_difference_in_changes_between_members_as_percent_of_their_mean_size": 68.9}, "CCSD(T) against ωB97M-V": {"on_each_member's_sign": {"agree": 3, "disagree": 0}, "on_each_pair's_order": {"agree": 1, "disagree": 0, "too_close_to_tell": 2}, "mean_difference": 8.57, "mean_absolute_difference_as_percent_of_the_mean_size": 18.5, "mean_absolute_difference_in_changes_between_members_as_percent_of_their_mean_size": null}}}, {"quantity": "the path's highest free energy above the separate reactants at 25 °C, in kJ/mol", "methods_and_checks": ["Each cluster is a free molecule, whose name gives the bond that breaks after a dash, or as atoms 1 and 2 of its SMILES, and one step's rate isn't a film's etch rate. The functionals' values are def2-TZVPD single points by PySCF 2.15.1, in SMD water unless another continuum is named, on B3LYP-D4's structures, which a learned potential proposed, and with B3LYP-D4's vibrations. Any CCSD(T) is Psi4 1.11's DLPNO, with MP2's correction to the basis limit and ωB97M-V's solvation. The separate reactants are the cluster alone, and the etchant with its waters, each at 1 mol/L but for water, which is pure. Every method's barrier is along the path whose top is the lowest found by ωB97M-V, though it may start from a minimum beside that path, and every method's highest free energy is on that same path, which needn't be the lowest by the other methods. These calculations missed their check against measurements. ωB97M-V's barriers are 13 kJ/mol (17%) off on average for molecules in water, and order 49 of 53 clearly different pairs rightly, but its differences are about as far off as the measured ones are large. Against films' etch rates it's 27 kJ/mol (30%) off for Si, Ge and their compounds, and 44 (54%) too low for metals' oxides. It orders only 24 of 35 clear pairs of films rightly, and wrongly makes nitride faster than silica in dilute HF, and Ge slower than Si in H₂O₂.", "Water's own path also runs in such a bath, so a barrier above water's doesn't mean that this etchant slows the step."], "members": [{"member": "Si(OH)₃–SiH₃", "ωB97M-V": 31.3, "PBE0-D3(BJ)": 36.2, "r²SCAN-D4": 27.8, "LC-ωPBE-D3(BJ)": 40.4, "CCSD(T)": 37.2, "ωB97M-V in C-PCM": 26.9}, {"member": "Si(SiH₃)(OH)₂–SiH₃", "ωB97M-V": 33.4, "PBE0-D3(BJ)": 39.0, "r²SCAN-D4": 31.2, "LC-ωPBE-D3(BJ)": 41.5, "CCSD(T)": 40.2, "ωB97M-V in C-PCM": 28.2}, {"member": "Si(SiH₃)₂(OH)–SiH₃", "ωB97M-V": 33.7, "PBE0-D3(BJ)": 39.4, "r²SCAN-D4": 33.0, "LC-ωPBE-D3(BJ)": 48.6, "CCSD(T)": 42.9, "ωB97M-V in C-PCM": 32.9}, {"member": "Si(SiH₃)₃–SiH₃", "ωB97M-V": 57.7, "PBE0-D3(BJ)": 63.3, "r²SCAN-D4": 54.1, "LC-ωPBE-D3(BJ)": 77.0, "ωB97M-V in C-PCM": 51.6}], "agreement": {"margin": 4.0, "all methods": {"on_each_member's_sign": {"agree": 4, "disagree": 0}, "on_each_pair's_order": {"agree": 3, "disagree": 0, "too_close_to_tell": 3}}, "PBE0-D3(BJ) against ωB97M-V": {"on_each_member's_sign": {"agree": 4, "disagree": 0}, "on_each_pair's_order": {"agree": 3, "disagree": 0, "too_close_to_tell": 3}, "mean_difference": 5.45, "mean_absolute_difference_as_percent_of_the_mean_size": 14.0, "mean_absolute_difference_in_changes_between_members_as_percent_of_their_mean_size": 3.0}, "r²SCAN-D4 against ωB97M-V": {"on_each_member's_sign": {"agree": 4, "disagree": 0}, "on_each_pair's_order": {"agree": 3, "disagree": 0, "too_close_to_tell": 3}, "mean_difference": -2.5, "mean_absolute_difference_as_percent_of_the_mean_size": 6.4, "mean_absolute_difference_in_changes_between_members_as_percent_of_their_mean_size": 12.6}, "LC-ωPBE-D3(BJ) against ωB97M-V": {"on_each_member's_sign": {"agree": 4, "disagree": 0}, "on_each_pair's_order": {"agree": 3, "disagree": 0, "too_close_to_tell": 3}, "mean_difference": 12.8, "mean_absolute_difference_as_percent_of_the_mean_size": 32.9, "mean_absolute_difference_in_changes_between_members_as_percent_of_their_mean_size": 49.6}, "ωB97M-V in C-PCM against ωB97M-V": {"on_each_member's_sign": {"agree": 4, "disagree": 0}, "on_each_pair's_order": {"agree": 3, "disagree": 0, "too_close_to_tell": 3}, "mean_difference": -4.13, "mean_absolute_difference_as_percent_of_the_mean_size": 10.6, "mean_absolute_difference_in_changes_between_members_as_percent_of_their_mean_size": 21.0}, "CCSD(T) against ωB97M-V": {"on_each_member's_sign": {"agree": 3, "disagree": 0}, "on_each_pair's_order": {"agree": 0, "disagree": 0, "too_close_to_tell": 3}, "mean_difference": 7.3, "mean_absolute_difference_as_percent_of_the_mean_size": 22.3, "mean_absolute_difference_in_changes_between_members_as_percent_of_their_mean_size": null}}}]}